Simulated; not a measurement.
{"material": "P4₂/mnm GeO₂(100) on P4/nmm BaHBr(001)", "family": "junctions of semiconductors and insulators", "design": {"substrate": "BaHBr", "film": "GeO2", "fit": 1}, "method": "One abrupt interface between two stoichiometric slabs in vacuum, at 0 K, with the film strained to the substrate. Indices are on the axes of each space group's standard setting. Each crystal was relaxed beforehand in r²SCAN+rVV10 in VASP. The learned potential PET-MAD ranked its faces and endings, and with D3 chose the arrangement, and but for magnetic metals and some other magnets set the film's thinning and inner displacements and each slab's far face, which DFT holds as they are. r²SCAN+rVV10 in our DFT code (PAW, 480 eV, dipole correction) relaxed up to 6 Å on each side of the interface, and the same atoms of each slab alone, for up to three pairs of endings. The values are those of the pair with the highest work of separation less the cost of its two cuts, which is the potential's less what the bare slabs gain in DFT. Band edges are those of the unstrained bulk crystals in HSE06, plus any spin–orbit shift from r²SCAN in VASP, lined up by the atoms' potentials in each slab's middle, and followed to the interface along any field there.", "check_against_measurements": {"summary": "The valence offsets were compared with published measurements on 103 pairs, whatever face was measured, and the conduction offsets on 40, many of them derived from measured gaps. They were 0.91 and 0.93 eV off (root mean square). Half of the valence offsets were within 0.38 eV, but 19 missed by over 1 eV, and the worst by 3.9 eV. Sorted afterwards, those with a face that is said to be made neutral by a partly filled plane, or with a warning of a field, did no better than predicting no change, and those with a gap of over 6 eV were about 1.2 eV off. The work and the dipole are unchecked. About a fifth of the library was added after this comparison: most of its magnets, ordered alloys and semimetals, every crystal of over 24 atoms, and those with Pr, Nd or a noble gas.", "properties": {"valence offset": {"bar": "missed, with a mean error in a change of 0.92 eV, against a bar of 0.35 and 1.76 for predicting no change", "least_change_taken_as_resolved": "0.95 eV"}, "conduction offset": {"bar": "missed, with a mean error in a change of 0.70 eV, against a bar of 0.35 and 1.42 for predicting no change", "least_change_taken_as_resolved": "0.95 eV"}}}, "warnings": ["Nothing tests how far the two crystals would react in time, or whether this interface could be grown. Other faces, endings or oxygen contents can give very different values."], "substrate": {"formula": "BaHBr", "space_group": "P4/nmm", "lattice_lengths_A": [4.518, 4.518, 7.338], "face": "(001)", "cells_in_the_ending": 1, "outer_planes_before_relaxing": "Br, Ba at 1.1 Å, H₂ at 2.5 Å", "on_the_relaxed_bare_face": "each element's outermost atom lies at a depth of 0.0 Å for Br, 1.2 Å for Ba and 2.6 Å for H", "hse06_gap_eV": 4.08, "r2scan_rvv10_gap_without_spin_orbit_coupling_eV": 3.44, "spin_orbit_coupling_included": true, "bare_ionisation_energy_eV": 6.38, "bare_electron_affinity_eV": 2.31}, "film": {"formula": "GeO2", "space_group": "P4_2/mnm", "lattice_lengths_A": [4.4, 4.4, 2.875], "face": "(100)", "cells_in_the_ending": 1, "outer_planes_before_relaxing": "O, Ge at 0.9 Å, O at 1.7 Å, O at 2.2 Å", "on_the_relaxed_bare_face": "each element's outermost atom lies at a depth of 0.0 Å for O and 1.0 Å for Ge", "note": "The lattice lengths are the unstrained crystal's, and the bare levels the strained film's.", "hse06_gap_eV": 3.75, "r2scan_rvv10_gap_without_spin_orbit_coupling_eV": 2.51, "spin_orbit_coupling_included": true, "bare_ionisation_energy_eV": 9.49, "bare_electron_affinity_eV": 5.74}, "fit": "3 cells of GeO₂(100) on 2 of BaHBr(001), with [010] along [100], in 40.8 Å² and 108 atoms; the film is strained by +4.8% and +2.7% in the plane and −3.6% along its normal", "values": {"valence_offset_eV": -2.26, "conduction_offset_eV": -2.59, "work_of_separation_J_per_m2": 0.57, "shortest_distance_across_A": 2.8, "interface_dipole_eV": 0.84, "alignment": "staggered (type II), with the lower conduction edge in GeO₂ and the higher valence edge in BaHBr"}, "standard_errors": {}, "definitions": {"valence_offset_eV": "The film's valence edge less the substrate's.", "conduction_offset_eV": "The film's conduction edge less the substrate's.", "work_of_separation_J_per_m2": "The energy to part the interface into two relaxed slabs, with the film still strained.", "shortest_distance_across_A": "The shortest distance between an atom of the substrate and one of the film.", "interface_dipole_eV": "How far joining raises the film's levels against the substrate's, from where a common vacuum level puts them."}, "search": ["the learned potential PET-MAD, with D3's dispersion, relaxed 32 placings, and has a work of separation of 0.71 J/m² for this one", "BaHBr ends, before relaxing and in one cell of its face, in Br, Ba at 1.1 Å, H₂ at 2.5 Å", "GeO₂ ends, before relaxing and in one cell of its face, in O, Ge at 0.9 Å, O at 1.7 Å, O at 2.2 Å"], "other_endings": [], "bonding": "shortest distance across 2.80 Å (Ge–Br, the film's atom first); contacts within 1.17 times their covalent radii and 0.7 Å of both atoms' shortest: Ge–Br 2.4 per nm² at 2.80 Å, O–Ba 7.3 per nm² at 2.81–2.97 Å", "structure": {"cell_A": [[4.518, 0.0, 0.0], [0.0, 9.036, 0.0], [0.0, 0.0, 51.84]], "symbols": "Br Ba H H Ba Br Br Ba H H Ba Br Br Ba H H Ba Br Br Ba H H Ba Br Br Ba H H Ba Br Br Ba H H Ba Br O Ge O O Ge O O Ge O O Ge O O Ge O O Ge O O Ge O O Ge O O Ge O O Ge O O Ge O O Ge O O Ge O O Ge O O Ge O O Ge O O Ge O O Ge O O Ge O O Ge O O Ge O O Ge O O Ge O O Ge O", "substrate_atoms": 36, "positions_from_the_learned_potential_A": [[2.26, 0.0, 6.76], [0.0, 2.26, 7.93], [0.0, 9.04, 9.34], [2.25, 2.26, 9.34], [2.25, 0.0, 10.76], [0.0, 2.26, 11.85], [2.26, 0.0, 14.14], [0.0, 2.26, 15.23], [0.0, 0.0, 16.66], [2.26, 2.26, 16.66], [2.26, 0.0, 18.09], [0.0, 2.26, 19.18], [2.26, 0.0, 21.47], [4.52, 2.24, 22.71], [0.0, 9.03, 24.12], [2.25, 2.21, 24.0], [2.25, 0.01, 25.66], [0.02, 2.4, 26.36], [2.26, 4.52, 6.76], [0.0, 6.78, 7.93], [0.0, 4.52, 9.34], [2.25, 6.78, 9.34], [2.25, 4.52, 10.76], [0.0, 6.78, 11.85], [2.26, 4.52, 14.14], [0.0, 6.78, 15.23], [0.0, 4.52, 16.66], [2.26, 6.78, 16.66], [2.26, 4.52, 18.09], [0.0, 6.78, 19.18], [2.26, 4.52, 21.47], [4.51, 6.8, 22.71], [0.01, 4.52, 23.92], [2.25, 6.82, 24.0], [2.27, 4.52, 25.38], [0.02, 6.64, 26.36], [0.09, 3.01, 45.08], [0.57, 4.52, 44.13], [1.66, 3.03, 43.33], [3.81, 4.53, 42.83], [2.93, 3.03, 41.99], [2.09, 4.54, 41.13], [4.35, 3.03, 40.74], [0.67, 4.53, 39.87], [1.51, 3.03, 39.01], [3.77, 4.54, 38.61], [2.93, 3.03, 37.75], [2.09, 4.53, 36.89], [4.35, 3.03, 36.49], [0.67, 4.53, 35.63], [1.51, 3.03, 34.77], [3.77, 4.54, 34.37], [2.93, 3.03, 33.51], [2.1, 4.54, 32.61], [4.35, 3.04, 32.21], [0.68, 4.54, 31.37], [1.55, 3.03, 30.5], [3.92, 4.54, 30.0], [2.85, 3.01, 29.23], [2.35, 4.52, 28.23], [0.09, 6.02, 45.08], [0.57, 7.53, 44.13], [1.66, 6.04, 43.33], [3.81, 7.54, 42.83], [2.93, 6.04, 41.99], [2.09, 7.55, 41.13], [4.35, 6.04, 40.74], [0.67, 7.55, 39.87], [1.51, 6.05, 39.01], [3.77, 7.55, 38.61], [2.93, 6.04, 37.75], [2.09, 7.55, 36.89], [4.35, 6.04, 36.49], [0.67, 7.55, 35.63], [1.51, 6.05, 34.77], [3.77, 7.55, 34.37], [2.93, 6.04, 33.51], [2.1, 7.54, 32.62], [4.35, 6.04, 32.21], [0.67, 7.54, 31.41], [1.55, 6.04, 30.5], [3.92, 7.55, 30.05], [2.85, 6.04, 29.23], [2.32, 7.61, 28.32], [0.09, 9.03, 45.08], [0.57, 1.51, 44.13], [1.66, 0.02, 43.33], [3.81, 1.52, 42.83], [2.93, 0.02, 41.99], [2.09, 1.53, 41.13], [4.35, 0.02, 40.74], [0.67, 1.52, 39.87], [1.51, 0.02, 39.01], [3.77, 1.53, 38.61], [2.93, 0.02, 37.75], [2.09, 1.52, 36.89], [4.35, 0.01, 36.49], [0.67, 1.52, 35.63], [1.51, 0.02, 34.77], [3.77, 1.53, 34.37], [2.93, 0.02, 33.51], [2.1, 1.53, 32.62], [4.33, 0.02, 32.23], [0.67, 1.53, 31.41], [1.54, 0.02, 30.57], [3.92, 1.52, 30.05], [2.86, 0.01, 29.36], [2.32, 1.44, 28.32]], "relaxed_positions_A": [[2.26, 0.0, 6.76], [0.0, 2.26, 7.93], [0.0, 9.04, 9.34], [2.25, 2.26, 9.34], [2.25, 0.0, 10.76], [0.0, 2.26, 11.85], [2.26, 0.0, 14.14], [0.0, 2.26, 15.23], [0.0, 0.0, 16.66], [2.26, 2.26, 16.66], [2.26, 0.0, 18.09], [0.0, 2.26, 19.18], [2.26, 0.0, 21.47], [4.5, 2.22, 22.61], [-0.03, 8.99, 24.2], [2.23, 2.17, 24.03], [2.22, -0.0, 25.68], [-0.01, 2.44, 26.49], [2.26, 4.52, 6.76], [0.0, 6.78, 7.93], [0.0, 4.52, 9.34], [2.25, 6.78, 9.34], [2.25, 4.52, 10.76], [0.0, 6.78, 11.85], [2.26, 4.52, 14.14], [0.0, 6.78, 15.23], [0.0, 4.52, 16.66], [2.26, 6.78, 16.66], [2.26, 4.52, 18.09], [0.0, 6.78, 19.18], [2.26, 4.52, 21.47], [4.5, 6.8, 22.58], [-0.02, 4.54, 23.93], [2.21, 6.83, 24.08], [2.23, 4.48, 25.34], [-0.04, 6.45, 26.73], [0.16, 3.03, 44.95], [0.64, 4.53, 43.99], [1.72, 3.05, 43.19], [3.88, 4.55, 42.69], [2.99, 3.04, 41.85], [2.16, 4.55, 40.99], [4.42, 3.04, 40.6], [0.74, 4.55, 39.74], [1.58, 3.05, 38.87], [3.84, 4.55, 38.48], [3.0, 3.04, 37.61], [2.16, 4.55, 36.75], [4.41, 3.04, 36.36], [0.74, 4.55, 35.49], [1.58, 3.05, 34.63], [3.84, 4.55, 34.23], [3.0, 3.04, 33.37], [2.15, 4.56, 32.5], [4.41, 3.06, 32.1], [0.75, 4.56, 31.21], [1.62, 3.04, 30.41], [3.97, 4.54, 29.86], [2.9, 3.03, 29.09], [2.32, 4.52, 28.15], [0.16, 6.04, 44.95], [0.64, 7.54, 43.99], [1.72, 6.06, 43.19], [3.88, 7.56, 42.69], [2.99, 6.06, 41.85], [2.16, 7.56, 40.99], [4.42, 6.06, 40.6], [0.74, 7.56, 39.74], [1.58, 6.06, 38.87], [3.84, 7.57, 38.48], [3.0, 6.06, 37.61], [2.16, 7.56, 36.75], [4.41, 6.05, 36.36], [0.74, 7.56, 35.49], [1.58, 6.06, 34.63], [3.84, 7.57, 34.23], [3.0, 6.06, 33.37], [2.15, 7.55, 32.52], [4.41, 6.05, 32.09], [0.74, 7.55, 31.27], [1.63, 6.06, 30.37], [3.98, 7.59, 29.93], [2.93, 6.08, 29.02], [2.29, 7.69, 28.26], [0.16, 9.05, 44.95], [0.64, 1.52, 43.99], [1.72, 0.03, 43.19], [3.88, 1.54, 42.69], [2.99, 0.03, 41.85], [2.16, 1.54, 40.99], [4.42, 0.03, 40.6], [0.74, 1.54, 39.74], [1.58, 0.04, 38.87], [3.84, 1.54, 38.48], [3.0, 0.03, 37.61], [2.16, 1.54, 36.75], [4.41, 0.03, 36.36], [0.74, 1.54, 35.49], [1.58, 0.04, 34.63], [3.84, 1.54, 34.23], [3.0, 0.03, 33.37], [2.15, 1.55, 32.53], [4.39, 0.03, 32.12], [0.73, 1.55, 31.29], [1.61, 0.04, 30.52], [3.98, 1.53, 29.94], [2.91, 0.04, 29.28], [2.31, 1.46, 28.27]], "largest_force_eV_per_A": 0.043}, "run_times": ["structure search with the learned potential PET-MAD and D3 (108 atoms): 283 s on 16 vCPUs (AMD EPYC).", "r²SCAN+rVV10 potentials and edges of a bulk crystal in our DFT code, 2 runs (6 atoms): 4 s each on 16 vCPUs (AMD EPYC).", "HSE06 band edges of a bulk crystal in our DFT code, 2 runs (6 atoms): 5 s each on 16 vCPUs (AMD EPYC).", "r²SCAN+rVV10 relaxation of a slab in our DFT code, 3 runs (36 to 108 atoms): 29 to 348 s each on 16 vCPUs (Intel Xeon).", "r²SCAN+rVV10 single point of a slab in our DFT code, 3 runs (36 to 108 atoms): 56 to 228 s each on 16 vCPUs (Intel Xeon)."]}